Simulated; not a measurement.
{"series": "Pairs of a vacancy of Be with a defect on a site of Be in wurtzite BeO, at the charge -1", "what_changes": "the partner", "about": "These values are gathered from the members' own records, and the series may have further members that aren't given here. A pair of members is compared in the methods that have both. The methods disagree on it if two put it in opposite orders, each by more than any stated margin, and it's otherwise too close to tell if one is within that margin. Signs are counted likewise. A percentage is null where the mean size is within the margin. Agreement between methods doesn't show that they're right.", "quantities": [{"quantity": "the relaxation volume with the Fermi level tied to the valence band's edge, in Å³", "methods_and_checks": ["Plane-wave PAW DFT, from supercells' stresses, with each method on its own lattice. Against measurements, and as a share of their mean size, HSE06 missed the volumes of 12 dopants in Si, Ge, GaAs and diamond by 20% on average, the pressure shifts of 16 levels in Si, Ge, GaAs and InP by 19%, and the traceless dipoles of 6 defects in Si and diamond by 26%, with every clear sign right. Most of those levels' shifts are largely the band's own. No other host was checked, and so no oxide or nitride."], "members": [{"member": "B on a site of Be", "HSE06": 1.0, "DD-r²SCAN": 0.8, "r²SCAN": 0.7}, {"member": "Li on a site of Be", "HSE06": 8.0, "DD-r²SCAN": 7.9, "r²SCAN": 7.2}, {"member": "a vacancy of Be", "HSE06": 5.4, "DD-r²SCAN": 5.4, "r²SCAN": 3.8, "HSEsol": 4.5}], "agreement": {"margin": 0.7, "all methods": {"on_each_member's_sign": {"agree": 2, "disagree": 0, "too_close_to_tell": 1}, "on_each_pair's_order": {"agree": 3, "disagree": 0}}, "DD-r²SCAN against HSE06": {"on_each_member's_sign": {"agree": 3, "disagree": 0}, "on_each_pair's_order": {"agree": 3, "disagree": 0}, "mean_difference": -0.1, "mean_absolute_difference_as_percent_of_the_mean_size": 2.1, "mean_absolute_difference_in_changes_between_members_as_percent_of_their_mean_size": 2.9}, "r²SCAN against HSE06": {"on_each_member's_sign": {"agree": 2, "disagree": 0, "too_close_to_tell": 1}, "on_each_pair's_order": {"agree": 3, "disagree": 0}, "mean_difference": -0.9, "mean_absolute_difference_as_percent_of_the_mean_size": 18.8, "mean_absolute_difference_in_changes_between_members_as_percent_of_their_mean_size": 18.6}}}]}